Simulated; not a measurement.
{"formula": "La2PdAl10", "space_group": "I4/mmm", "property": "Bader charges", "method": {"name": "r²SCAN, with Bader's analysis of the density", "program": "our DFT code", "known_error": "In our tests on over 100 crystals, our DFT code's and VASP's mean charges of an element differed by 0.01 e in the median, and by about 0.3 e at most, in perchlorates, where our DFT code's match a calculation with all the electrons."}, "notes": ["A Bader charge is not an oxidation state: in a salt it's usually smaller, and in an alloy it also counts how the atoms share the space.", "Our own script averages the atoms' charges, and gives any maximum of the density on a bond between two like atoms of a non-metal or metalloid to those atoms.", "Electrons between the atoms, as in an electride, count as an atom's unless the density has a maximum there."], "caution": "Some of these results are doubtful; see the notes after them.", "values": {"mean_charges_e": {"La": 1.36, "Pd": -3.41, "Al": null}, "mean_basin_volumes_Å3": {"La": 23.7, "Pd": 33.6, "Al": 17.5}, "electrons_outside_the_atoms_per_formula_unit": null}, "structure": {"cell": {"a": 4.374, "c": 27.466}, "sites": [["La", "4e", 0, 0, 0.1462], ["Pd", "2a", 0, 0, 0], ["Al", "4d", 0, 0.5, 0.25], ["Al", "4e", 0, 0, 0.3037], ["Al", "4e", 0, 0, 0.3954], ["Al", "8g", 0, 0.5, 0.0496]], "relaxed_in": "r²SCAN", "starting_structure": "a guess, made by putting other elements into another crystal's structure, and relaxing or resizing it with learned potentials"}, "ground_state": {"method": "r²SCAN", "program": "our DFT code", "energy_above_hull_meV_per_atom": 0, "magnetic_order": "none"}, "notes_on_the_results": {"notes": ["The density has maxima away from the nuclei, whose 1.13 electrons per formula unit belong to no atom.", "Some are so faint that a small change of the density could remove them. Al has +0.18 e with them and about +0.07 without, so its charge is not settled.", "The basins leave out 2% of the cell, where the density is under 0.001 electrons per bohr³ or belongs to no atom."]}, "run_times": {"this_property": ["Our DFT code, r²SCAN single point with Bader charges (13 atoms, 324 k-points): 35 s on 4 vCPUs (AMD EPYC)."]}}